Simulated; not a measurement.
{"formula": "Nb5W4Al", "space_group": "P4/mmm", "property": "plasma frequency and Fermi velocity", "method": {"name": "r²SCAN", "program": "The DFT code and BoltzTraP2 26.3.1", "known_error": "In our tests on 28 metals, its plasma frequencies missed the measured ones by 13% in the median and were mostly too high, most of all in the magnets Fe and FeSn, at 1.7 and 2.6 times the measured."}, "notes": ["BoltzTraP2 interpolated the bands from 1965 irreducible k-points. The sums over the Fermi surface are at 300 K, without spin–orbit coupling. The plasma frequency is Drude's, unscreened. All electrons are taken to have one mean free path λ, which isn't calculated. Correlations that make electrons heavier are left out."], "structure": {"cell": {"a": 3.272, "c": 15.728}, "sites": [["Nb", "1a", 0, 0, 0], ["Nb", "2g", 0, 0, 0.2026], ["Nb", "2g", 0, 0, 0.4009], ["W", "2h", 0.5, 0.5, 0.1018], ["W", "2h", 0.5, 0.5, 0.3067], ["Al", "1d", 0.5, 0.5, 0.5]], "relaxed_in": "r²SCAN", "starting_structure": "a guess, made by putting other elements into a known structure and scaling its cell"}, "values": {"plasma_frequency_eV": 4.39, "rms_fermi_velocity_1e5_m_per_s": 5.41, "resistivity_times_mean_free_path_1e-16_ohm_m2": 15.0, "lowest_plasma_frequency_eV": 3.08, "highest_plasma_frequency_eV": 4.92, "resistivity_times_mean_free_path_along_best_axis_1e-16_ohm_m2": 12.4, "resistivity_times_mean_free_path_along_worst_axis_1e-16_ohm_m2": 25.5}, "ground_state": {"method": "r²SCAN", "program": "dft", "energy_above_hull_meV_per_atom": 62, "magnetic_order": "none"}, "notes_on_the_results": {"notes": ["The plasma frequency is 4.92 eV in the ab plane and 3.08 along c, with a root mean square of 4.39. On their own k-mesh, these sums have 0.42 states per eV and atom at the Fermi level.", "The resistivity times λ is 12.4 × 10⁻¹⁶ Ω m² in the ab plane and 25.5 along c, with a harmonic mean of 15.0."]}, "run_times": {"this_property": ["r²SCAN single point with band energies (10 atoms, 288 k-points, bands at 56 k-points): 17 s on 4 vCPUs (AMD EPYC).", "r²SCAN single point with band energies, 9 runs (10 atoms, 288 k-points): from 9 s (bands at 128 k-points) to 22 s (bands at 982 k-points) on 16 vCPUs (AMD EPYC), summing to 2.4 min.", "BoltzTraP2, band interpolation and Boltzmann transport, 5 runs (10 atoms, 14 bands): from 5 s (56 irreducible k-points) to 30 s (1,965 irreducible k-points) on 4 vCPUs (AMD EPYC), summing to 58 s.", "Together these used 43 vCPU-minutes."]}}